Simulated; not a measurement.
{"reaction": "SiBr4 + AlH3 → SiHBr3 + AlH2Br", "what": "Exchange of ligands in the gas: Br on Si changes places with H on the Al of AlH3.", "about": "One reaction of two uncharged molecules in the gas. The first is a precursor for atomic layer or chemical vapour deposition, a fragment of one or the product of its earlier exchanges, and the other a co-reactant, etchant, by-product or radical that it may meet. Such reactions run where doses overlap, and are only analogues of those on a surface. The reaction was listed by rule, so the same pair may react faster in another way, and its molecules may never have been made. Each is taken as a monomer, though some, such as BH3 and many of Al's, dimerise. Formulas show which atoms are joined, and no multiple bonds.", "method": {"program": "PySCF 2.15.1, in Gaussian basis sets with density fitting. Elements beyond Kr have scalar-relativistic core potentials, and lighter ones no relativity.", "search": "The learned potential OrbMol-v2 searched each molecule's shapes, conformers and spins. It sought the path from random guesses with the bonds half made, and by drawing the free molecules together, and followed each saddle down on both sides. Isomers of one complex are taken to interconvert freely.", "structures": "The lowest few forms of each molecule and the lowest path's saddles were relaxed in ωB97X-D3(BJ), in def2-TZVP with def2-SVP on C and H. So were that path's intermediates, and the reactants' complex and the deepest one where the potential binds them by over 34 kJ/mol, in one whole spin. That functional also gave the harmonic vibrations (by finite differences), the dipoles, the Mayer bond orders and the Hirshfeld charges, whose free atoms are spherical, spin-restricted Hartree–Fock ones.", "energies": "Single points on those structures in def2-TZVPD, with no counterpoise correction. ωB97M-V is the main method, and each molecule has the spin that is lowest in it. Open shells are unrestricted, and so is a singlet saddle, pair's complex or molecule with a partly filled d shell, where ωB97X-D3(BJ) finds that lower. Those states were tested for stability only in that functional, from which the others start. The d⁰ molecules of Cr, Ru and Os were tested too, unless a doubt says otherwise, but are taken as open shells only where all four functionals prefer that by 8 kJ/mol or more, since exact exchange favours it. Other singlet molecules are restricted and untested. r²SCAN has no exact exchange, and usually puts barriers too low. Spin–orbit coupling is left out, but for the levels of free O, OH and halogen atoms, which are from separate first-order PBE0 runs in our DFT code.", "CCSD(T)": "On restricted Hartree–Fock orbitals with a frozen core, in def2-TZVPP, plus MP2's change on going to def2-QZVPP. It isn't extrapolated to a complete basis. Transition metals' outer s and p shells, and the d shells of Ga to Br and In to I, are correlated in these valence bases with no counterpoise correction, which overbinds their saddles and complexes (by up to 26 kJ/mol, or 39%, in a few tests in MP2).", "thermal_terms": "Ideal gases at 1 bar, of rigid rotors with unscaled harmonic vibrations, each in one conformer. The entropy of modes under about 100 cm⁻¹ is damped by Grimme's formula. All the methods share these terms.", "rates": "Transition-state theory from the free reactants over each saddle, with Eckart's tunnelling. That is in series with their meeting, as hard spheres 5 Å across, and with the products' parting, by detailed balance with such a meeting (or for a single product, with its falling apart at kT/h). They're forward rates, in the limit of high pressure, with any complex in a steady state. An error of 10 kJ/mol changes one eightfold at 300 °C. The shared entropies' error can be tenfold too, and isn't in the spread."}, "known_errors": ["Against measurements on small molecules, ωB97M-V missed three of our five marks. Its reaction enthalpies are off by 7 kJ/mol on average (8%) in 27 cases with no transition metal, which passed, and by 20 (24%) in 14 with one, which missed. Its 16 rates of abstraction are off threefold on average, which passed. Its 12 other rates are off twentyfold, and their changes between like cases by 106%, which missed. The worst are its only two of transition metals: Ti(NMe2)4 with NH3 is ten million times too slow, for no known reason, and Fe(CO)4 with H2, which changes spin, 20,000 times too fast. Its 20 activation energies are off by 7 kJ/mol (42%), which missed. In that order CCSD(T), which lacks that Ti case, is off by 6%, 16%, elevenfold, eightfold and 21%. Four more cases have no calculated rate. Nearly all the rates are of silanes and germanes, and none is of Mo, W, Ru, Rh or Ir, nor of an exchange between centres, a silylation, an addition to an oxo or a transfer of O.", "In 47 random cases with a rate, most of them small, a separate search from other random starts gave one over ten times higher in 1 (2%), by 300,000 times, and over ten times lower in 2.", "DFT refines only the potential's lowest saddle for a stage, unless that fails. "], "molecules": {"SiBr4": {"spin": "singlet", "reacting_bonds": ["Si–Br 2.18 Å, order 1.26"], "charges_e": ["Si +0.25"], "dipole_D": 0.01, "symmetry_number": 12}, "AlH3": {"spin": "singlet", "reacting_bonds": ["Al–H 1.59 Å, order 0.95"], "charges_e": ["Al +0.49"], "dipole_D": 0.0, "symmetry_number": 6}, "SiHBr3": {"spin": "singlet", "reacting_bonds": ["Si–H 1.47 Å, order 0.94"], "charges_e": ["Si +0.28"], "dipole_D": 0.7, "symmetry_number": 3}, "AlH2Br": {"spin": "singlet", "reacting_bonds": ["Al–Br 2.25 Å, order 1.18"], "charges_e": ["Al +0.49"], "dipole_D": 1.27, "symmetry_number": 2}}, "reaction_enthalpy_at_298_K_kJ_mol": {"ωB97M-V": -81.3, "PW6B95-D3(BJ)": -81.8, "PBE0-D3(BJ)": -81.5, "r²SCAN-D4": -85.1, "CCSD(T)": -84.4, "range": "3.8 kJ/mol, 5% of their mean size", "signs": "agree"}, "of_which_zero_point_kJ_mol": 8.3, "reaction_entropy_at_298_K_J_mol_K": 30.7, "ωB97M-V_reaction_free_energy_at_1_bar_kJ_mol": {"100 °C": -93.0, "200 °C": -96.5, "300 °C": -99.9, "400 °C": -103.3}, "paths": [{"whole_spin": "singlet", "tries": 192, "path": "The lowest found. A lower one may exist.", "stages": [{"saddle_between": "the reactants' complex and an intermediate with both the old and the new bonds, by descents in DFT", "imaginary_mode_cm-1": "185i", "enthalpy_over_the_free_reactants_at_298_K_kJ_mol": {"ωB97M-V": 2.0, "PW6B95-D3(BJ)": -7.4, "PBE0-D3(BJ)": -9.4, "r²SCAN-D4": -3.7, "CCSD(T)": 4.5, "range": "13.9 kJ/mol, of values near zero", "signs": "differ"}, "of_which_zero_point_kJ_mol": 8.6, "entropy_at_298_K_J_mol_K": -141.1, "parting": ["Si–Br 2.27 Å, order 0.98", "Al–H 1.61 Å, order 0.70"], "forming": ["Si–H 2.12 Å, order 0.23", "Al–Br 2.56 Å, order 0.43"], "charge_on_the_first_reactants_atoms_e": 0.15, "structure_Å": "Br 0.00 0.00 0.00; Si -0.38 -2.12 0.36; Br -2.43 -2.88 0.39; Br 1.14 -3.53 -0.56; Br 0.24 -2.36 2.48; Al -0.09 -2.84 -2.70; H 1.02 -2.08 -3.54; H -0.81 -4.17 -3.16; H -0.93 -1.93 -1.67"}, {"saddle_between": "an intermediate with both the old and the new bonds and the products' complex, by descents in DFT", "imaginary_mode_cm-1": "68i", "enthalpy_over_the_free_reactants_at_298_K_kJ_mol": {"ωB97M-V": 5.3, "PW6B95-D3(BJ)": -8.7, "PBE0-D3(BJ)": -10.9, "r²SCAN-D4": -8.7, "CCSD(T)": 5.3, "range": "16.2 kJ/mol, of values near zero", "signs": "differ"}, "of_which_zero_point_kJ_mol": 12.7, "entropy_at_298_K_J_mol_K": -140.8, "parting": ["Si–Br 2.54 Å, order 0.62", "Al–H 1.72 Å, order 0.35"], "forming": ["Si–H 1.58 Å, order 0.58", "Al–Br 2.38 Å, order 0.73"], "other_bonds_between_the_two": ["Si–Al 2.93 Å, order 0.17"], "charge_on_the_first_reactants_atoms_e": -0.01, "structure_Å": "Br 0.00 0.00 0.00; Si 0.06 0.18 2.18; Br 0.27 2.67 2.62; Br -0.60 -1.63 3.30; Br 2.24 0.04 2.68; Al -2.05 2.20 2.37; H -2.57 2.54 0.93; H -1.46 0.57 2.29; H -2.80 2.26 3.75"}], "lowest_complexes_found": [{"what": "the products' complex", "enthalpy_over_the_free_reactants_at_298_K_kJ_mol": {"ωB97M-V": -110.8, "PW6B95-D3(BJ)": -115.9, "PBE0-D3(BJ)": -115.1, "r²SCAN-D4": -113.6, "range": "5.1 kJ/mol, 4% of their mean size", "signs": "agree"}, "entropy_at_298_K_J_mol_K": -120.3, "parting": ["Si–Br 3.68 Å, order 0.04", "Al–H 3.18 Å, order 0.00"], "forming": ["Si–H 1.46 Å, order 0.93", "Al–Br 2.29 Å, order 1.05"], "other_bonds_between_the_two": ["Br–Al 2.66 Å, order 0.35"], "charge_on_the_first_reactants_atoms_e": 0.04}, {"what": "an intermediate with both the old and the new bonds", "enthalpy_over_the_free_reactants_at_298_K_kJ_mol": {"ωB97M-V": 4.1, "PW6B95-D3(BJ)": -9.6, "PBE0-D3(BJ)": -12.6, "r²SCAN-D4": -8.9, "range": "16.7 kJ/mol, 190% of their mean size", "signs": "differ"}, "entropy_at_298_K_J_mol_K": -134.2, "parting": ["Si–Br 2.36 Å, order 0.82", "Al–H 1.67 Å, order 0.45"], "forming": ["Si–H 1.67 Å, order 0.48", "Al–Br 2.45 Å, order 0.60"], "other_bonds_between_the_two": ["Si–Al 2.91 Å, order 0.17"], "charge_on_the_first_reactants_atoms_e": 0.02}]}], "rates": {"°C": [100, 200, 300, 400], "log10_rate_constant_cm3_per_molecule_and_s": {"ωB97M-V": [-14.7, -14.4, -14.2, -14.0], "PW6B95-D3(BJ)": [-13.0, -13.1, -13.1, -13.1], "PBE0-D3(BJ)": [-12.7, -12.9, -12.9, -12.9], "r²SCAN-D4": [-13.4, -13.4, -13.3, -13.3], "CCSD(T)": [-14.8, -14.5, -14.3, -14.1], "range": [2.1, 1.6, 1.4, 1.2]}, "ωB97M-V_log10_chance_per_collision": [-5.3, -5.1, -4.9, -4.8], "ωB97M-V_limited_at_300_°C_by": "a saddle", "ωB97M-V_tunnelling_factor_at_the_highest_saddle": [1.0, 1.0, 1.0, 1.0]}, "doubts": ["Some of these results are doubtful; see the notes after them."], "notes_on_the_results": {"doubts": ["Its highest saddle lies below the free reactants in electronic energy, where transition-state theory overstates the rate. No barrier was sought on the way into the complex before it."]}, "run_times": ["search over shapes, conformers and spins, with the learned potential OrbMol-v2, 4 runs (4 to 5 atoms): 13 to 17 s each on 4 vCPUs (AMD EPYC, Intel Xeon).", "ωB97X-D3(BJ) relaxations and vibrations, and single points in four functionals, in PySCF, 2 runs (5 atoms): 151 to 312 s each on 8 vCPUs (AMD EPYC, Intel Xeon).", "ωB97X-D3(BJ) relaxations and vibrations, and single points in four functionals, in PySCF, 2 runs (4 atoms): 15 to 61 s each on 4 vCPUs (AMD EPYC).", "search for a reaction's path, with the learned potential OrbMol-v2, 2 runs (9 atoms): 109 to 189 s each on 16 vCPUs (AMD EPYC, Intel Xeon).", "ωB97X-D3(BJ) saddle search and vibrations, and single points in four functionals, in PySCF, 2 runs (9 atoms): 2,536 to 2,960 s each on 8 vCPUs (AMD EPYC).", "ωB97X-D3(BJ) relaxation of a complex, its vibrations, and single points in four functionals, in PySCF, 2 runs (9 atoms): 1,103 to 1,316 s each on 8 vCPUs (AMD EPYC, Intel Xeon).", "CCSD(T) in a triple-zeta basis, and MP2 in that and a quadruple-zeta one, in PySCF, 2 runs (9 atoms): 1,181 to 1,225 s each on 32 vCPUs (AMD EPYC, Intel Xeon).", "CCSD(T) in a triple-zeta basis, and MP2 in that and a quadruple-zeta one, in PySCF (5 atoms): 351 s on 16 vCPUs (AMD EPYC).", "CCSD(T) in a triple-zeta basis, and MP2 in that and a quadruple-zeta one, in PySCF, 2 runs (4 atoms): 7 to 25 s each on 4 vCPUs (AMD EPYC).", "CCSD(T) in a triple-zeta basis, and MP2 in that and a quadruple-zeta one, in PySCF (5 atoms): 291 s on 8 vCPUs (AMD EPYC)."]}